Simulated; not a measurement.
{"formula": "Y4TiIr5", "space_group": "P4/mmm", "property": "orbital make-up of the electronic states", "method": {"name": "r²SCAN, with Löwdin's projections of the states", "program": "our DFT code", "known_error": "In our tests on 61 crystals, our DFT code and VASP agreed within 0.05 eV on a centre and 1 point on a share nine times in ten, but another choice of orbitals often changes a share by 10 to 60% of itself, and typically moves a centre by 0.1 eV, or by 0.3 for an early metal's d and 0.7 for a metal's p."}, "notes": ["Our DFT code projects the states on free atoms' orbitals, made orthogonal by Löwdin's method, and our own script averages over energy, so counts and shares are approximate.", "A shell's centre is the mean energy of the middle 80% of its filled states, over all its element's atoms, and its marks are the means around their 10% and 90% points. Its count includes its share of the bonds, so a formally empty shell has one too.", "Energies are from the Fermi level, and states are counted down to −12 eV, or −17 for Y 4d and Ti 3d. A shell may have gaps between its marks, so its centre is a mean and needn't be a level. Weight in a distant band can pull a mark far out, and the centre too.", "Densities of states are of both spins, and are converged to about 5%, except beside narrow peaks and in dips. Those at the Fermi level are averaged over about 0.1 eV, so beside a steep edge they take in its tail.", "The rest of the states lies in shells that aren't named, such as most elements' outer s, or in no orbital, as between the atoms. Most metals' empty p shells aren't projected on, so their neighbours' counts and shares take in part of that weight.", "The d shell of Y is wide enough to take in part of the neighbours' states, so its weight in the filled states and at the Fermi level can be too high.", "These states are calculated without spin–orbit coupling, which would split Ir 5d."], "structure": {"cell": {"a": 3.253, "c": 17.808}, "sites": [["Y", "2g", 0, 0, 0.193], ["Y", "2g", 0, 0, 0.3976], ["Ti", "1a", 0, 0, 0], ["Ir", "1d", 0.5, 0.5, 0.5], ["Ir", "2h", 0.5, 0.5, 0.0803], ["Ir", "2h", 0.5, 0.5, 0.2936]], "relaxed_in": "r²SCAN", "starting_structure": "a guess, made by putting other elements into a known structure and scaling its cell"}, "values": {"filled_shells": {"Y 4d": {"electrons_per_atom": 2.1, "centre_eV": -2.82, "lower_mark_eV": -4.6, "upper_mark_eV": -0.9}, "Ti 3d": {"electrons_per_atom": 2.8, "centre_eV": -3.02, "lower_mark_eV": -4.9, "upper_mark_eV": -0.6}, "Ir 5d": {"electrons_per_atom": 8.1, "centre_eV": -2.7, "lower_mark_eV": -4.2, "upper_mark_eV": -1.4}}, "states_at_the_fermi_level_per_eV_per_atom": 0.36, "mean_states_per_eV_per_atom_in_ranges_from_the_fermi_level": {"−1.5 to 0 eV": 0.55, "−0.3 to 0 eV": 0.44, "0 to 0.3 eV": 0.3, "0 to 1.5 eV": 0.74}, "shares_at_the_fermi_level_percent": {"Ir 5d": 41, "Ti 3d": 19, "Y 4d": 19, "the rest": 21}, "states_at_the_fermi_level_per_eV_per_atom_of_its_element": {"Y 4d": 0.17, "Ti 3d": 0.7, "Ir 5d": 0.29}}, "ground_state": {"method": "r²SCAN", "program": "our DFT code", "energy_above_hull_meV_per_atom": 90, "magnetic_order": "none"}, "notes_on_the_results": {"notes": ["Within 1.5 eV of the Fermi level the density of states, per eV and atom and averaged over about 0.1 eV, is highest (1.11) at the upper end of that range. Within 1.5 eV of the Fermi level it is lowest (0.29) at +0.15 eV."]}, "run_times": {"this_property": ["Our DFT code, r²SCAN single point with density of states (10 atoms, 363 k-points, 1,600-point k-mesh for the density of states): 20 s on 16 vCPUs (AMD EPYC)."]}}